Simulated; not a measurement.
{"formula": "V6InSb", "space_group": "Pm-3", "property": "magnetocrystalline anisotropy and orbital moments", "method": {"name": "r²SCAN with spin–orbit coupling, in the projected form, by second variation, summed by tetrahedra, without the spins' canting", "program": "dft", "known_error": "On 20 ferromagnetic metals in our tests, given their measured structures and orders, it had the measured easy direction for 16 and the anisotropy constant within a factor of two for 10, but another order can reverse its sign. r²SCAN has no unique form for spins that can tilt. On 60 random magnets with small cells, in the DFT code but with smearing, older PAW data and coarser k-meshes, the spin–orbit part in its multicollinear form, which we trust less, differed from the projected form's by a median of 21%, and had the other sign for 6."}, "notes": ["The anisotropy is for 0 K, and includes the dipolar energy. We haven't tested the orbital moments against measurements.", "The remaining notes are on the crystal's structure and ground state.", "r²SCAN can give a metal moments that are too large, or that the real one lacks, and can choose the wrong order.", "r²SCAN's large moments on V made several metals' volumes over 5% too large in our tests."], "caution": "The crystal's structure or ground state is in some doubt; see the notes after the results.", "structure": {"cell": {"a": 5.021}, "sites": [["V", "6f", 0.2518, 0, 0.5], ["In", "1a", 0, 0, 0], ["Sb", "1b", 0.5, 0.5, 0.5]], "relaxed_in": "r²SCAN", "starting_structure": "a guess, made by putting other elements into a known structure and scaling its cell"}, "values": {"anisotropy_constant_MJ_per_m3": 0.17, "anisotropy_energy_meV_per_magnetic_atom": 0.022, "easy_axis": "[111]", "direction_is_clear_of_the_k_point_error": true, "orbital_moments_μB": {"spins along [111]": {"V": -0.017}, "spins along [2 −1 −1]": {"V": -0.019}}}, "ground_state": {"method": "r²SCAN", "program": "dft", "energy_above_hull_meV_per_atom": null, "magnetic_order": "antiferromagnetic"}, "notes_on_the_results": {"notes": ["In the calculated order, spins are opposed in all of the V–V pairs at 2.49 Å and in all at 2.53 Å. The real crystal's pattern can be another.", "Spin–orbit coupling is added to the collinear state by second variation. In r²SCAN the spin moments within atomic spheres are V ±1.51 μB.", "The easy axis is [111]. Spins at right angles to it, along [2 −1 −1], cost 0.0219 meV per magnetic atom more, so K = 0.166 MJ/m³, to within about 0.012 from the k-points and how they are summed. The order has less symmetry than the crystal, and these directions are for one of its domains.", "In meV per magnetic atom, the energy along [2 −1 −1] less that along [111] is made of +0.0146 from spin–orbit coupling in second variation with smearing, −0.0004 from removing the smearing and +0.0077 from the dipolar fields between the atoms (without a sample's shape). Half the change in each element's spin–orbit energy is V −0.0130, In +0.0167, Sb +0.0106. That splits what two elements cause together equally between them, and would add up to the first part if second order were exact.", "Orbital moments are means over a site's atoms, projected on orthogonalised (Löwdin) atomic orbitals, in second variation, and positive where parallel to the atom's spin.", "The dipolar part is summed over the spin density of the run without spin–orbit coupling. It leaves out each atom's field on itself, taking an atom to be all the points that lie nearest to it. With touching spheres as the atoms, it would be +0.0073 meV per magnetic atom, in place of +0.0077.", "In its projected form, r²SCAN sees the spin density only along the direction that is being tested, so a tilt of the spins away from that direction has no exchange field. Symmetry lets the spins cant when they lie along some of these directions. The projected form leaves out the energy of that canting, which can exceed the whole anisotropy, and reverse its sign.", "The finest k-mesh has 3,456 points. The directions' energies are summed on it by tetrahedra, which have no smearing but converge more slowly with the k-mesh. The density, the spin and orbital moments and the elements' shares have a Gaussian smearing of 0.1 eV. The PAW data and the cutoff, of 429 eV, are the defaults of the DFT code.", "The remaining notes are on the crystal's structure and ground state.", "In its magnetic order, a distortion strains the crystal by up to 0.3% and shifts atoms by up to 0.04 Å, which is averaged out in the structure that is given.", "The energy above the hull isn't given."]}, "run_times": {"this_property": ["r²SCAN single point (8 atoms, 432 k-points, spin-polarised): 27 s on 4 vCPUs (Intel Xeon).", "NumPy and SciPy, dipolar sum over the spin density: 3 s on 4 vCPUs (Intel Xeon).", "r²SCAN single point with force-theorem magnetic anisotropy, continued from the converged state (8 atoms, 432 k-points, 3,456-point k-mesh for the non-self-consistent bands, spin-polarised): 5.3 min on 4 vCPUs (Intel Xeon).", "Together these used 23 vCPU-minutes."]}}